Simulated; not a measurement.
{"series": "The midpoint of the slip by 1/3[1 -1 0 0] on (0 0 0 1) in hcp Ru(1−x)Ti(x)", "what_changes": "the composition", "about": "These values are gathered from the members' own records, and the series may have further members that aren't given here. A pair of members is compared in the methods that have both. The methods disagree on it if two put it in opposite orders, each by more than any stated margin, and it's otherwise too close to tell if one is within that margin. Signs are counted likewise. A percentage is null where the mean size is within the margin. Agreement between methods doesn't show that they're right.", "quantities": [{"quantity": "the fault's energy, in mJ/m²", "methods_and_checks": ["r²SCAN relaxed a member in the DFT code, with plane waves and PAW, and any other functional is a single point on that structure, scaled to its own volume but for HSE06 and TASK. The energy of slip hasn't been checked against measurements."], "members": [{"member": "x = 0", "r2SCAN": 975.0, "PBEsol": 999.0, "RPBE": 872.0}, {"member": "x = 0.083", "note": "Its 3 quasirandom cells span 9.8 mJ/m².", "r2SCAN": 828.0, "PBEsol": 855.0, "RPBE": 745.0}], "agreement": {"margin": 3.0, "all methods": {"on_each_member's_sign": {"agree": 2, "disagree": 0}, "on_each_pair's_order": {"agree": 1, "disagree": 0}}, "PBEsol against r2SCAN": {"on_each_member's_sign": {"agree": 2, "disagree": 0}, "on_each_pair's_order": {"agree": 1, "disagree": 0}, "mean_difference": 25.5, "mean_absolute_difference_as_percent_of_the_mean_size": 2.8, "mean_absolute_difference_in_changes_between_members_as_percent_of_their_mean_size": 2.0}, "RPBE against r2SCAN": {"on_each_member's_sign": {"agree": 2, "disagree": 0}, "on_each_pair's_order": {"agree": 1, "disagree": 0}, "mean_difference": -93.0, "mean_absolute_difference_as_percent_of_the_mean_size": 10.3, "mean_absolute_difference_in_changes_between_members_as_percent_of_their_mean_size": 13.6}}}]}